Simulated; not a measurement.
{"formula": "Pd8Bi2As", "space_group": "P4/mmm", "property": "Bader charges", "method": {"name": "r²SCAN, with Bader's analysis of the density", "program": "our DFT code", "known_error": "In our tests on over 100 crystals, our DFT code's and VASP's mean charges of an element differed by 0.01 e in the median, and by about 0.3 e at most, in perchlorates, where our DFT code's match a calculation with all the electrons."}, "notes": ["Sites are numbered by element in the order of the structure's list, and are given only where an element's atoms differ by 0.05 e or more.", "A Bader charge is not an oxidation state: in a salt it's usually smaller, and in an alloy it also counts how the atoms share the space.", "Our own script averages the atoms' charges, and gives any maximum of the density on a bond between two like atoms of a non-metal or metalloid to those atoms.", "Electrons between the atoms, as in an electride, count as an atom's unless the density has a maximum there.", "The values leave out spin–orbit coupling."], "structure": {"cell": {"a": 4.094, "c": 11.227}, "sites": [["Pd", "2e", 0, 0.5, 0.5], ["Pd", "2g", 0, 0, 0.3198], ["Pd", "4i", 0, 0.5, 0.1294], ["Bi", "2h", 0.5, 0.5, 0.3162], ["As", "1a", 0, 0, 0]], "relaxed_in": "r²SCAN", "starting_structure": "a guess, made by putting other elements into another crystal's structure, and relaxing or resizing it with learned potentials"}, "values": {"mean_charges_e": {"Pd": -0.18, "Bi": 0.62, "As": 0.17}, "charges_of_unlike_sites_e": {"Pd1": -0.21, "Pd2": -0.24, "Pd3": -0.13}, "mean_basin_volumes_Å3": {"Pd": 16.9, "Bi": 19.2, "As": 14.4}}, "ground_state": {"method": "r²SCAN", "program": "our DFT code", "energy_above_hull_meV_per_atom": 6, "magnetic_order": "none"}, "run_times": {"this_property": ["Our DFT code, r²SCAN single point with Bader charges (11 atoms, 432 k-points): 34 s on 4 vCPUs (AMD EPYC)."]}}